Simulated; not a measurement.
{"material": "Ama2 Sr₂GeSe₄(010) on C222₁ BaNb₂O₆(010)", "family": "junctions of semiconductors and insulators", "design": {"substrate": "BaNb2O6", "film": "Sr2GeSe4", "fit": 1}, "method": "One abrupt interface between two stoichiometric slabs in vacuum, at 0 K, with the film strained to the substrate. Indices are on the axes of each space group's standard setting. Each crystal was relaxed beforehand in r²SCAN+rVV10 in VASP. The learned potential PET-MAD ranked its faces and endings, and with D3 chose the arrangement, and but for magnetic metals and some other magnets set the film's thinning and inner displacements and each slab's far face, which DFT holds as they are. r²SCAN+rVV10 in our DFT code (PAW, 480 eV, dipole correction) relaxed up to 6 Å on each side of the interface, and the same atoms of each slab alone, for up to three pairs of endings. The values are those of the pair with the highest work of separation less the cost of its two cuts, which is the potential's less what the bare slabs gain in DFT. Band edges are those of the unstrained bulk crystals in HSE06, plus any spin–orbit shift from r²SCAN in VASP, lined up by the atoms' potentials in each slab's middle, and followed to the interface along any field there.", "check_against_measurements": {"summary": "The valence offsets were compared with published measurements on 103 pairs, whatever face was measured, and the conduction offsets on 40, many of them derived from measured gaps. They were 0.91 and 0.93 eV off (root mean square). Half of the valence offsets were within 0.38 eV, but 19 missed by over 1 eV, and the worst by 3.9 eV. Sorted afterwards, those with a face that is said to be made neutral by a partly filled plane, or with a warning of a field, did no better than predicting no change, and those with a gap of over 6 eV were about 1.2 eV off. The work and the dipole are unchecked. About a fifth of the library was added after this comparison: most of its magnets, ordered alloys and semimetals, every crystal of over 24 atoms, and those with Pr, Nd or a noble gas.", "properties": {"valence offset": {"bar": "missed, with a mean error in a change of 0.92 eV, against a bar of 0.35 and 1.76 for predicting no change", "least_change_taken_as_resolved": "0.95 eV"}, "conduction offset": {"bar": "missed, with a mean error in a change of 0.70 eV, against a bar of 0.35 and 1.42 for predicting no change", "least_change_taken_as_resolved": "0.95 eV"}}}, "warnings": ["Only those faces of BaNb₂O₆ that have small cells were tried, so it may have one of lower energy.", "Nothing tests how far the two crystals would react in time, or whether this interface could be grown. Other faces, endings or oxygen contents can give very different values."], "caution": "Some of these results are doubtful; see the notes after them.", "substrate": {"formula": "BaNb2O6", "space_group": "C222_1", "lattice_lengths_A": [7.748, 12.237, 10.291], "face": "(010)", "cells_in_the_ending": 1, "outer_planes_before_relaxing": "O₂, BaO₂ at 0.9 Å, BaNb₄O₂ at 1.6 Å, O₂ at 2.0 Å (the cut goes through a plane of O₄, and leaves it partly filled, with O₂)", "on_the_relaxed_bare_face": "each element's outermost atom lies at a depth of 0.0 Å for O, 1.1 Å for Ba and 1.4 Å for Nb", "hse06_gap_eV": 4.34, "r2scan_rvv10_gap_without_spin_orbit_coupling_eV": 3.36, "spin_orbit_coupling_included": true, "bare_ionisation_energy_eV": 7.89, "bare_electron_affinity_eV": 3.55}, "film": {"formula": "Sr2GeSe4", "space_group": "Ama2", "lattice_lengths_A": [10.294, 10.559, 7.439], "face": "(010)", "cells_in_the_ending": 1, "outer_planes_before_relaxing": "Sr, Se₂ at 0.8 Å, SrSe₂ at 2.2 Å, Ge at 2.4 Å (the cut goes through a plane of Sr₂, and leaves it partly filled, with Sr)", "on_the_relaxed_bare_face": "each element's outermost atom lies at a depth of 0.0 Å for Sr, 0.1 Å for Se and 1.7 Å for Ge", "note": "The lattice lengths are the unstrained crystal's, and the bare levels the strained film's.", "hse06_gap_eV": 2.63, "r2scan_rvv10_gap_without_spin_orbit_coupling_eV": 2.13, "spin_orbit_coupling_included": true, "bare_ionisation_energy_eV": 5.11, "bare_electron_affinity_eV": 2.48}, "fit": "1 cell of Sr₂GeSe₄(010) on 1 of BaNb₂O₆(010), with [001] along [100], in 79.7 Å² and 164 atoms; the film is strained by +4.2% and +0.0% in the plane and −1.3% along its normal", "values": {"valence_offset_eV": 2.32, "conduction_offset_eV": 0.61, "work_of_separation_J_per_m2": 1.22, "shortest_distance_across_A": 2.42, "interface_dipole_eV": -0.46, "alignment": "staggered (type II), with the lower conduction edge in BaNb₂O₆ and the higher valence edge in Sr₂GeSe₄"}, "standard_errors": {}, "definitions": {"valence_offset_eV": "The film's valence edge less the substrate's.", "conduction_offset_eV": "The film's conduction edge less the substrate's.", "work_of_separation_J_per_m2": "The energy to part the interface into two relaxed slabs, with the film still strained.", "shortest_distance_across_A": "The shortest distance between an atom of the substrate and one of the film.", "interface_dipole_eV": "How far joining raises the film's levels against the substrate's, from where a common vacuum level puts them."}, "search": ["the learned potential PET-MAD, with D3's dispersion, relaxed 32 placings, and has a work of separation of 1.26 J/m² for this one", "BaNb₂O₆ ends, before relaxing and in one cell of its face, in O₂, BaO₂ at 0.9 Å, BaNb₄O₂ at 1.6 Å, O₂ at 2.0 Å (the cut goes through a plane of O₄, and leaves it partly filled, with O₂)", "Sr₂GeSe₄ ends, before relaxing and in one cell of its face, in Sr, Se₂ at 0.8 Å, SrSe₂ at 2.2 Å, Ge at 2.4 Å (the cut goes through a plane of Sr₂, and leaves it partly filled, with Sr)"], "other_endings": [], "bonding": "shortest distance across 2.42 Å (Sr–O, the film's atom first); contacts within 1.17 times their covalent radii and 0.7 Å of both atoms' shortest: Sr–O 8.8 per nm² at 2.42–2.85 Å, Se–Nb 2.5 per nm² at 2.76–2.85 Å, Se–Ba 5.0 per nm² at 3.35–3.88 Å", "structure": {"cell_A": [[7.748, 0.0, 0.0], [0.0, 10.291, 0.0], [0.0, 0.0, 51.84]], "symbols": "O O Ba O O O O Ba Nb Nb Nb Nb O O O O O O O O O O O O Nb Nb Nb Nb Ba O O O O Ba O O O O Ba O O O O Ba Nb Nb Nb Nb O O O O O O O O O O O O Nb Nb Nb Nb Ba O O O O Ba O O O O Ba O O O O Ba Nb Nb Nb Nb O O O O O O O O O O O O Nb Nb Nb Nb Ba O O O O Ba O O Sr Se Se Sr Se Se Ge Ge Se Se Sr Se Se Sr Sr Se Se Sr Se Se Ge Ge Se Se Sr Se Se Sr Sr Se Se Sr Se Se Ge Ge Se Se Sr Se Se Sr Sr Se Se Sr Se Se Ge Ge Se Se Sr Se Se Sr", "substrate_atoms": 108, "positions_from_the_learned_potential_A": [[2.14, 5.66, 6.68], [5.61, 9.77, 6.67], [3.87, 7.71, 7.85], [1.72, 2.68, 7.84], [6.03, 2.46, 7.84], [7.62, 4.85, 8.08], [0.12, 0.29, 8.08], [0.0, 7.72, 8.54], [1.81, 0.95, 8.59], [5.94, 4.18, 8.6], [2.05, 4.62, 8.1], [5.69, 0.52, 8.09], [3.74, 0.78, 8.2], [4.0, 4.36, 8.22], [2.17, 9.2, 9.24], [5.58, 6.23, 9.24], [2.16, 6.31, 9.23], [5.58, 9.12, 9.23], [1.72, 1.23, 10.41], [6.03, 3.91, 10.42], [1.78, 4.02, 10.36], [5.97, 1.12, 10.35], [7.74, 6.29, 10.94], [0.01, 9.15, 10.94], [1.89, 9.38, 11.16], [5.86, 6.06, 11.16], [2.04, 5.71, 11.11], [5.71, 9.73, 11.11], [3.88, 2.57, 11.5], [3.86, 9.98, 11.41], [3.89, 5.45, 11.41], [2.24, 7.7, 11.9], [5.51, 7.74, 11.91], [0.0, 2.57, 11.99], [6.25, 5.15, 12.88], [1.5, 0.0, 12.88], [1.46, 5.15, 12.88], [6.29, 0.0, 12.88], [0.0, 7.72, 13.76], [5.52, 2.58, 13.85], [2.23, 2.57, 13.85], [3.88, 4.8, 14.34], [3.87, 0.35, 14.34], [3.87, 7.72, 14.45], [5.66, 0.75, 14.57], [2.09, 4.4, 14.57], [5.94, 4.35, 14.63], [1.81, 0.79, 14.63], [0.01, 1.2, 14.83], [7.74, 3.95, 14.83], [6.06, 9.17, 15.34], [1.69, 6.26, 15.34], [6.06, 6.26, 15.37], [1.68, 9.17, 15.37], [5.56, 1.12, 16.51], [2.19, 4.03, 16.51], [5.56, 4.03, 16.54], [2.19, 1.12, 16.54], [3.87, 6.34, 17.04], [3.88, 9.09, 17.04], [5.69, 9.5, 17.25], [2.06, 5.94, 17.25], [5.96, 5.89, 17.3], [1.79, 9.54, 17.3], [0.0, 2.57, 17.43], [7.74, 9.94, 17.54], [0.0, 5.49, 17.54], [6.1, 7.72, 18.03], [1.65, 7.72, 18.03], [3.87, 2.57, 18.11], [2.37, 5.15, 19.0], [5.38, 0.0, 19.0], [5.33, 5.15, 19.0], [2.42, 0.0, 19.0], [3.88, 7.71, 19.83], [1.62, 2.61, 19.94], [6.12, 2.56, 19.96], [7.75, 4.82, 20.47], [0.0, 0.34, 20.44], [7.74, 7.71, 20.48], [1.77, 0.87, 20.63], [5.97, 4.31, 20.66], [2.07, 4.51, 20.79], [5.69, 0.68, 20.76], [3.89, 1.18, 20.94], [3.85, 3.97, 20.97], [2.17, 9.12, 21.4], [5.55, 6.31, 21.44], [2.17, 6.25, 21.5], [5.61, 9.19, 21.49], [1.7, 1.11, 22.58], [6.06, 4.05, 22.61], [1.67, 4.01, 22.74], [6.08, 1.15, 22.68], [7.68, 6.23, 23.31], [0.08, 9.28, 23.36], [1.97, 9.45, 23.21], [5.81, 5.98, 23.27], [2.03, 5.74, 23.66], [5.72, 9.66, 23.57], [3.88, 2.59, 23.39], [3.84, 10.03, 23.64], [3.92, 5.4, 23.74], [2.2, 7.69, 23.94], [5.58, 7.77, 24.02], [7.75, 2.44, 24.28], [1.48, 5.27, 25.32], [6.16, 0.04, 25.22], [0.79, 2.48, 45.17], [6.66, 0.08, 45.05], [1.74, 5.32, 45.12], [4.5, 5.38, 43.67], [3.31, 1.87, 43.59], [3.52, 8.42, 43.57], [4.9, 0.06, 43.49], [0.64, 5.33, 43.02], [6.95, 3.46, 42.91], [6.97, 7.16, 42.81], [0.89, 9.73, 42.55], [5.89, 0.21, 41.33], [2.39, 5.28, 41.37], [4.18, 2.63, 40.62], [4.5, 7.85, 40.56], [2.47, 0.02, 39.88], [5.77, 5.17, 39.86], [0.85, 5.17, 38.66], [7.1, 1.93, 38.34], [7.1, 8.4, 38.33], [0.74, 0.02, 38.24], [4.61, 5.17, 37.78], [3.23, 3.25, 37.68], [3.23, 7.08, 37.69], [4.72, 0.02, 37.37], [1.9, 0.02, 36.16], [6.35, 5.17, 36.14], [0.41, 2.59, 35.41], [0.41, 7.74, 35.4], [6.35, 0.02, 34.67], [1.9, 5.17, 34.65], [4.72, 5.17, 33.44], [3.23, 1.93, 33.12], [3.23, 8.4, 33.12], [4.61, 0.02, 33.03], [0.74, 5.17, 32.57], [7.1, 3.25, 32.47], [7.1, 7.08, 32.48], [0.85, 0.02, 32.15], [5.77, 0.02, 30.95], [2.47, 5.17, 30.93], [4.41, 2.67, 30.22], [4.25, 7.73, 30.23], [2.5, 0.14, 29.53], [5.89, 5.25, 29.44], [0.97, 4.93, 27.9], [7.13, 2.06, 28.0], [7.21, 8.47, 28.29], [0.72, 0.15, 27.96], [4.61, 5.2, 27.43], [3.42, 3.17, 27.23], [3.29, 7.14, 27.36], [4.81, 0.03, 27.2], [1.97, 0.19, 25.9], [6.34, 5.07, 25.85], [0.11, 7.78, 25.41]], "relaxed_positions_A": [[2.14, 5.66, 6.68], [5.61, 9.77, 6.67], [3.87, 7.71, 7.85], [1.72, 2.68, 7.84], [6.03, 2.46, 7.84], [7.62, 4.85, 8.08], [0.12, 0.29, 8.08], [0.0, 7.72, 8.54], [1.81, 0.95, 8.59], [5.94, 4.18, 8.6], [2.05, 4.62, 8.1], [5.69, 0.52, 8.09], [3.74, 0.78, 8.2], [4.0, 4.36, 8.22], [2.17, 9.2, 9.24], [5.58, 6.23, 9.24], [2.16, 6.31, 9.23], [5.58, 9.12, 9.23], [1.72, 1.23, 10.41], [6.03, 3.91, 10.42], [1.78, 4.02, 10.36], [5.97, 1.12, 10.35], [7.74, 6.29, 10.94], [0.01, 9.15, 10.94], [1.89, 9.38, 11.16], [5.86, 6.06, 11.16], [2.04, 5.71, 11.11], [5.71, 9.73, 11.11], [3.88, 2.57, 11.5], [3.86, 9.98, 11.41], [3.89, 5.45, 11.41], [2.24, 7.7, 11.9], [5.51, 7.74, 11.91], [0.0, 2.57, 11.99], [6.25, 5.15, 12.88], [1.5, 0.0, 12.88], [1.46, 5.15, 12.88], [6.29, 0.0, 12.88], [0.0, 7.72, 13.76], [5.52, 2.58, 13.85], [2.23, 2.57, 13.85], [3.88, 4.8, 14.34], [3.87, 0.35, 14.34], [3.87, 7.72, 14.45], [5.66, 0.75, 14.57], [2.09, 4.4, 14.57], [5.94, 4.35, 14.63], [1.81, 0.79, 14.63], [0.01, 1.2, 14.83], [7.74, 3.95, 14.83], [6.06, 9.17, 15.34], [1.69, 6.26, 15.34], [6.06, 6.26, 15.37], [1.68, 9.17, 15.37], [5.56, 1.12, 16.51], [2.19, 4.03, 16.51], [5.56, 4.03, 16.54], [2.19, 1.12, 16.54], [3.87, 6.34, 17.04], [3.88, 9.09, 17.04], [5.69, 9.5, 17.25], [2.06, 5.94, 17.25], [5.96, 5.89, 17.3], [1.79, 9.54, 17.3], [0.0, 2.57, 17.43], [7.74, 9.94, 17.54], [0.0, 5.49, 17.54], [6.1, 7.72, 18.03], [1.65, 7.72, 18.03], [3.87, 2.57, 18.11], [2.37, 5.15, 19.0], [5.38, 0.0, 19.0], [5.33, 5.15, 19.0], [2.42, 0.0, 19.0], [3.88, 7.71, 19.87], [1.64, 2.6, 19.95], [6.1, 2.56, 19.97], [7.75, 4.81, 20.47], [-0.0, 0.35, 20.44], [7.74, 7.7, 20.57], [1.77, 0.86, 20.64], [5.96, 4.32, 20.68], [2.06, 4.5, 20.8], [5.69, 0.69, 20.77], [3.89, 1.18, 20.95], [3.86, 3.97, 20.98], [2.17, 9.13, 21.41], [5.55, 6.3, 21.46], [2.17, 6.25, 21.49], [5.61, 9.19, 21.49], [1.69, 1.12, 22.59], [6.07, 4.04, 22.62], [1.67, 4.0, 22.74], [6.08, 1.16, 22.68], [7.69, 6.23, 23.31], [0.07, 9.28, 23.36], [1.97, 9.47, 23.23], [5.8, 5.97, 23.3], [2.02, 5.74, 23.67], [5.73, 9.67, 23.58], [3.88, 2.59, 23.41], [3.85, 10.03, 23.63], [3.91, 5.41, 23.74], [2.19, 7.7, 23.92], [5.58, 7.77, 24.01], [7.74, 2.43, 24.34], [1.48, 5.29, 25.33], [6.14, 0.05, 25.23], [0.75, 2.48, 45.2], [6.62, 0.09, 45.07], [1.7, 5.33, 45.15], [4.46, 5.38, 43.7], [3.27, 1.88, 43.61], [3.48, 8.43, 43.6], [4.86, 0.07, 43.52], [0.6, 5.34, 43.05], [6.91, 3.46, 42.94], [6.93, 7.16, 42.84], [0.84, 9.73, 42.57], [5.84, 0.22, 41.36], [2.35, 5.29, 41.4], [4.13, 2.64, 40.65], [4.46, 7.85, 40.59], [2.43, 0.03, 39.91], [5.73, 5.17, 39.89], [0.8, 5.17, 38.68], [7.06, 1.94, 38.36], [7.06, 8.4, 38.36], [0.7, 0.03, 38.27], [4.57, 5.17, 37.81], [3.19, 3.26, 37.71], [3.19, 7.08, 37.72], [4.68, 0.03, 37.39], [1.86, 0.03, 36.19], [6.31, 5.17, 36.17], [0.37, 2.6, 35.43], [0.37, 7.75, 35.43], [6.31, 0.03, 34.7], [1.86, 5.17, 34.68], [4.68, 5.17, 33.47], [3.18, 1.94, 33.15], [3.19, 8.4, 33.15], [4.57, 0.03, 33.06], [0.7, 5.17, 32.6], [7.06, 3.26, 32.5], [7.06, 7.08, 32.5], [0.8, 0.03, 32.18], [5.73, 0.03, 30.98], [2.43, 5.17, 30.96], [4.36, 2.68, 30.27], [4.26, 7.7, 30.29], [2.49, 0.12, 29.54], [5.88, 5.23, 29.44], [0.97, 4.96, 27.95], [7.14, 2.06, 27.98], [7.2, 8.45, 28.29], [0.71, 0.14, 27.98], [4.61, 5.19, 27.45], [3.41, 3.17, 27.22], [3.3, 7.15, 27.37], [4.81, 0.01, 27.25], [1.97, 0.17, 25.9], [6.34, 5.07, 25.85], [0.12, 7.79, 25.43]], "largest_force_eV_per_A": 0.01}, "notes_on_the_results": {"warnings": ["BaNb₂O₆'s bare levels, and so the dipole, are those of its partly filled plane, and may be far from a real surface's. So may the line-up, where the crystals hardly bond.", "Sr₂GeSe₄'s bare levels, and so the dipole, are those of its partly filled plane, and may be far from a real surface's. So may the line-up, where the crystals hardly bond."]}, "run_times": ["structure search with the learned potential PET-MAD and D3 (164 atoms): 358 s on 16 vCPUs (AMD EPYC).", "r²SCAN+rVV10 potentials and edges of a bulk crystal in our DFT code, 2 runs (14 to 36 atoms): 10 to 14 s each on 16 vCPUs (AMD EPYC).", "HSE06 band edges of a bulk crystal in our DFT code (36 atoms): 18 s on 60 vCPUs (AMD EPYC).", "HSE06 band edges of a bulk crystal in our DFT code (14 atoms): 34 s on 16 vCPUs (AMD EPYC).", "r²SCAN+rVV10 relaxation of a slab in our DFT code, 3 runs (56 to 164 atoms): 77 to 524 s each on 16 vCPUs (Intel Xeon).", "r²SCAN+rVV10 single point of a slab in our DFT code, 3 runs (56 to 164 atoms): 50 to 340 s each on 16 vCPUs (Intel Xeon)."]}